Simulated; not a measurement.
{"series": "Ordered monolayers: R = butyl; R–C≡CH → RCC* + ½ H₂", "what_changes": "the face", "about": "These values are gathered from the members' own records, and the series may have further members that aren't given here. A pair of members is compared in the methods that have both. The methods disagree on it if two put it in opposite orders, each by more than any stated margin, and it's otherwise too close to tell if one is within that margin. Signs are counted likewise. A percentage is null where the mean size is within the margin. Agreement between methods doesn't show that they're right.", "quantities": [{"quantity": "the energy of the equation, per molecule, in eV", "methods_and_checks": ["Plane-wave PAW DFT in VASP 6.6.1, at 0 K with no vibrations. rev-vdW-DF2 relaxed the structures, and r²SCAN+rVV10, optB88-vdW and BEEF-vdW are single points on those. Each member's value is that of its density nearest to close packing, of up to three, leaving out any so crowded that a sparser layer is over 0.1 eV lower per molecule and lower even per area, and if possible any with an unbound molecule. Its note gives that density, which also moves its values. These calculations missed our marks against measured monolayers, as their changes of work function are off by 69 to 87%, mostly too negative, and their energies are unchecked. A second, harder search of 55 random layers found a packing over 0.1 eV lower for 3 of them, by up to 0.3 eV (16%). It moved their changes of work function, which depend strongly on the packing, by about 0.14 eV (12%) on average, and by up to 1.6 eV."], "members": [{"member": "bare Ag(111)", "note": "At 4.63 molecules per nm².", "rev-vdW-DF2": -0.33, "r²SCAN+rVV10": -0.49, "optB88-vdW": -0.46, "BEEF-vdW": 0.08}, {"member": "bare Al(111)", "note": "At 4.84 molecules per nm². This slab is thin: in single points with six more planes, three layers bound 0.05 to 0.14 eV (3 to 4%) more weakly, and their changes of work function were up to 0.1 eV (8%) more negative.", "rev-vdW-DF2": -0.76, "r²SCAN+rVV10": -0.69, "optB88-vdW": -0.94, "BEEF-vdW": -0.59}, {"member": "bare Au(111)", "note": "At 4.58 molecules per nm².", "rev-vdW-DF2": -0.08}, {"member": "bare Co(0001)", "note": "At 4.76 molecules per nm².", "rev-vdW-DF2": -2.36, "r²SCAN+rVV10": -2.24, "optB88-vdW": -2.28, "BEEF-vdW": -1.54}, {"member": "bare Cu(100)", "note": "At 4.51 molecules per nm².", "rev-vdW-DF2": -1.32, "r²SCAN+rVV10": -1.65, "optB88-vdW": -1.34, "BEEF-vdW": -0.76}, {"member": "bare Cu(111)", "note": "At 4.55 molecules per nm².", "rev-vdW-DF2": -0.92, "r²SCAN+rVV10": -1.16, "optB88-vdW": -1.02, "BEEF-vdW": -0.5}, {"member": "bare Ir(111)", "note": "At 4.49 molecules per nm². ", "rev-vdW-DF2": -1.91, "r²SCAN+rVV10": -2.15, "optB88-vdW": -1.84, "BEEF-vdW": -1.36}, {"member": "bare Mo(110)", "note": "At 4.77 molecules per nm².", "rev-vdW-DF2": -3.61, "r²SCAN+rVV10": -3.88, "optB88-vdW": -3.56, "BEEF-vdW": -3.08}, {"member": "bare NiAl(110)", "note": "At 4.33 molecules per nm².", "rev-vdW-DF2": -1.54, "r²SCAN+rVV10": -1.76, "optB88-vdW": -1.54, "BEEF-vdW": -1.05}, {"member": "bare Pt(111)", "note": "At 5.00 molecules per nm².", "rev-vdW-DF2": -1.51, "r²SCAN+rVV10": -1.78, "optB88-vdW": -1.48, "BEEF-vdW": -0.8}, {"member": "bare Ru(0001)", "note": "At 4.54 molecules per nm².", "rev-vdW-DF2": -2.73, "r²SCAN+rVV10": -2.94, "optB88-vdW": -2.65, "BEEF-vdW": -2.08}, {"member": "bare RuAl(110)", "note": "At 5.32 molecules per nm².", "rev-vdW-DF2": -2.36, "r²SCAN+rVV10": -2.53, "optB88-vdW": -2.33, "BEEF-vdW": -1.85}, {"member": "bare Ta(110)", "note": "At 4.35 molecules per nm².", "rev-vdW-DF2": -4.23, "r²SCAN+rVV10": -4.64, "optB88-vdW": -4.19, "BEEF-vdW": -3.8}, {"member": "bare TiN(100)", "note": "At 4.48 molecules per nm².", "rev-vdW-DF2": -0.57, "r²SCAN+rVV10": -0.75, "optB88-vdW": -0.82, "BEEF-vdW": -0.51}, {"member": "bare W(110)", "note": "At 4.72 molecules per nm².", "rev-vdW-DF2": -3.93, "r²SCAN+rVV10": -4.24, "optB88-vdW": -3.84, "BEEF-vdW": -3.45}]}, {"quantity": "the change of work function, in eV", "methods_and_checks": ["Plane-wave PAW DFT in VASP 6.6.1, at 0 K with no vibrations. rev-vdW-DF2 relaxed the structures, and r²SCAN+rVV10, optB88-vdW and BEEF-vdW are single points on those. Each member's value is that of its density nearest to close packing, of up to three, leaving out any so crowded that a sparser layer is over 0.1 eV lower per molecule and lower even per area, and if possible any with an unbound molecule. Its note gives that density, which also moves its values. These calculations missed our marks against measured monolayers, as their changes of work function are off by 69 to 87%, mostly too negative, and their energies are unchecked. A second, harder search of 55 random layers found a packing over 0.1 eV lower for 3 of them, by up to 0.3 eV (16%). It moved their changes of work function, which depend strongly on the packing, by about 0.14 eV (12%) on average, and by up to 1.6 eV."], "members": [{"member": "bare Ag(111)", "note": "At 4.63 molecules per nm².", "rev-vdW-DF2": -1.6, "r²SCAN+rVV10": -1.59, "optB88-vdW": -1.52, "BEEF-vdW": -1.41}, {"member": "bare Al(111)", "note": "At 4.84 molecules per nm². This slab is thin: in single points with six more planes, three layers bound 0.05 to 0.14 eV (3 to 4%) more weakly, and their changes of work function were up to 0.1 eV (8%) more negative.", "rev-vdW-DF2": -1.39, "r²SCAN+rVV10": -1.52, "optB88-vdW": -1.35, "BEEF-vdW": -1.33}, {"member": "bare Au(111)", "note": "At 4.58 molecules per nm².", "rev-vdW-DF2": -2.18, "r²SCAN+rVV10": -2.14, "optB88-vdW": -2.13, "BEEF-vdW": -1.99}, {"member": "bare Co(0001)", "note": "At 4.76 molecules per nm².", "rev-vdW-DF2": -1.37, "r²SCAN+rVV10": -1.46, "optB88-vdW": -1.31, "BEEF-vdW": -1.18}, {"member": "bare Cu(100)", "note": "At 4.51 molecules per nm².", "rev-vdW-DF2": -1.73, "r²SCAN+rVV10": -1.76, "optB88-vdW": -1.68, "BEEF-vdW": -1.6}, {"member": "bare Cu(111)", "note": "At 4.55 molecules per nm².", "rev-vdW-DF2": -2.03, "r²SCAN+rVV10": -2.11, "optB88-vdW": -1.92, "BEEF-vdW": -1.88}, {"member": "bare Ir(111)", "note": "At 4.49 molecules per nm². ", "rev-vdW-DF2": -1.9, "r²SCAN+rVV10": -1.89, "optB88-vdW": -1.86, "BEEF-vdW": -1.75}, {"member": "bare Mo(110)", "note": "At 4.77 molecules per nm².", "rev-vdW-DF2": -0.9, "r²SCAN+rVV10": -0.92, "optB88-vdW": -0.85, "BEEF-vdW": -0.75}, {"member": "bare NiAl(110)", "note": "At 4.33 molecules per nm².", "rev-vdW-DF2": -1.37, "r²SCAN+rVV10": -1.48, "optB88-vdW": -1.33, "BEEF-vdW": -1.29}, {"member": "bare Pt(111)", "note": "At 5.00 molecules per nm².", "rev-vdW-DF2": -2.3, "r²SCAN+rVV10": -2.31, "optB88-vdW": -2.25, "BEEF-vdW": -2.16}, {"member": "bare Ru(0001)", "note": "At 4.54 molecules per nm².", "rev-vdW-DF2": -1.4, "r²SCAN+rVV10": -1.4, "optB88-vdW": -1.34, "BEEF-vdW": -1.23}, {"member": "bare RuAl(110)", "note": "At 5.32 molecules per nm².", "rev-vdW-DF2": -1.31, "r²SCAN+rVV10": -1.36, "optB88-vdW": -1.26, "BEEF-vdW": -1.19}, {"member": "bare Ta(110)", "note": "At 4.35 molecules per nm².", "rev-vdW-DF2": -0.99, "r²SCAN+rVV10": -1.1, "optB88-vdW": -0.93, "BEEF-vdW": -0.9}, {"member": "bare TiN(100)", "note": "At 4.48 molecules per nm².", "rev-vdW-DF2": 0.63, "r²SCAN+rVV10": 0.81, "optB88-vdW": 0.69, "BEEF-vdW": 0.79}, {"member": "bare W(110)", "note": "At 4.72 molecules per nm².", "rev-vdW-DF2": -1.14, "r²SCAN+rVV10": -1.25, "optB88-vdW": -1.09, "BEEF-vdW": -1.05}], "agreement": {"margin": 0.3, "all methods": {"on_each_member's_sign": {"agree": 15, "disagree": 0}, "on_each_pair's_order": {"agree": 67, "disagree": 0, "too_close_to_tell": 38}}, "r²SCAN+rVV10 against rev-vdW-DF2": {"on_each_member's_sign": {"agree": 15, "disagree": 0}, "on_each_pair's_order": {"agree": 68, "disagree": 0, "too_close_to_tell": 37}, "mean_difference": -0.0333, "mean_absolute_difference_as_percent_of_the_mean_size": 4.4, "mean_absolute_difference_in_changes_between_members_as_percent_of_their_mean_size": 12.0}, "optB88-vdW against rev-vdW-DF2": {"on_each_member's_sign": {"agree": 15, "disagree": 0}, "on_each_pair's_order": {"agree": 73, "disagree": 0, "too_close_to_tell": 32}, "mean_difference": 0.0567, "mean_absolute_difference_as_percent_of_the_mean_size": 3.8, "mean_absolute_difference_in_changes_between_members_as_percent_of_their_mean_size": 2.4}, "BEEF-vdW against rev-vdW-DF2": {"on_each_member's_sign": {"agree": 15, "disagree": 0}, "on_each_pair's_order": {"agree": 70, "disagree": 0, "too_close_to_tell": 35}, "mean_difference": 0.137, "mean_absolute_difference_as_percent_of_the_mean_size": 9.3, "mean_absolute_difference_in_changes_between_members_as_percent_of_their_mean_size": 6.7}}}]}